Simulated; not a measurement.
{"property": "segregation of a dopant, solute or vacancy to a planar fault", "host": "Si", "host_structure": "diamond-cubic", "fault": "extrinsic stacking fault on (1 1 1)", "guest": "Ga on a site of Si, neutral, with its carrier, as in a heavily doped crystal", "series": ["Guests on sites of Si at the extrinsic stacking fault on (1 1 1) in diamond-cubic Si"], "definition": "A segregation energy is that of the cell with the guest at a site, less that with it at the reference, 14.5 Å from the fault's middle. A negative one means that the fault binds the guest. The record is for this charge alone, which needn't be the stable one. The dopant's carrier stays in the cell, at 2.1×10²⁰ per cm³, so a shallow one stands for a heavily doped crystal, and not for a lone neutral dopant.", "method": "r²SCAN in VASP 6.6.1, with plane waves and PAW, in a fixed periodic cell of 240 sites, in which the faults lie 31 Å apart and the guest 13.3 Å from its images. The learned potential PET-MAD, which knows no charge, relaxed 24 starts, with the guest or its neighbours pushed off each site. r²SCAN relaxed every atom, from each ideal site, shaken and without symmetry. It took the PAW files Si and Ga_d, and our own optimiser moved the atoms. Any Bader charges are critic2's, on VASP's grid, and any moments are within the PAW spheres. The plane waves had a cutoff of 350 eV, with Gaussian smearing of 0.05 eV, and energies are taken to zero width. It was relaxed on 3×3×1 k-points, and its energy is on 5×5×2. Each final structure was run with and without spin, on the coarser mesh, unless it had closed shells and a gap of over 0.4 eV, and the lower state kept. HSE06 and PBEsol repeated the main sites as single points on r²SCAN's structures, at 350 and 350 eV. The structures were scaled by 0.999 for PBEsol, which brings the pure host to that functional's own volume. HSE06 began from r²SCAN's spin, at the one k-point (¼, ¼, ¼) and with a coarser grid for the orbitals, and its energies add r²SCAN's change from those to its own mesh and grid. There is no spin–orbit coupling, and no vibration or temperature. Neighbours are listed out to 2.87 Å, or to 1.22 times the nearest one's distance if that is more. The clean fault's and the perfect crystal's values are from smaller cells, with their own meshes and cutoffs.", "known_errors": "No segregation energy has been checked against a measurement. Wider or longer cells moved ten guests' energies by 0.003 eV (3%) on average, and at most by 0.019. A search with about three times the starts, and harder shakes, changed one of 32 cases drawn at random by over 0.01 eV: an interstitial H, by 0.08. None of those guests had a lone pair. Any checks and tests that are quoted were made in another program, our DFT code, on like cells. On 33 cases in semiconductors, the two programs' segregation energies differed on average by 0.005 eV (2%) in r²SCAN and 0.004 (2%) in HSE06, and at most by 0.04 of 1.5 eV.", "doubts": ["Some of these results are doubtful; see the notes after them."], "segregation_energy_on_the_site_nearest_the_fault's_middle_eV": {"r2SCAN": -0.07, "HSE06": -0.077, "PBEsol": -0.065}, "agreement": "The methods agree on the sign. They span 0.012, or 17% of their mean size.", "lowest_site_near_the_fault": {"height_ang": -1.96, "segregation_energy_eV": {"r2SCAN": -0.086, "HSE06": -0.094, "PBEsol": -0.08}}, "sites": [{"height_ang": -1.18, "segregation_energy_eV": {"r2SCAN": -0.07, "HSE06": -0.077, "PBEsol": -0.065}, "r2SCAN": {"without_the_guest": {"stacking": "cubic", "neighbours_ang": "4 Si at 2.355"}, "neighbours_ang": "1 Si at 2.368, 3 Si at 2.387", "move_off_the_site_ang": 0.01, "bader_charge_e": 0.1, "segregation_on_the_coarser_mesh_eV": -0.051}}, {"height_ang": -1.96, "segregation_energy_eV": {"r2SCAN": -0.086, "HSE06": -0.094, "PBEsol": -0.08}, "r2SCAN": {"without_the_guest": {"stacking": "hexagonal", "neighbours_ang": "3 Si at 2.356, 1 Si at 2.374"}, "neighbours_ang": "4 Si at 2.386", "move_off_the_site_ang": 0.02, "bader_charge_e": 0.1, "segregation_on_the_coarser_mesh_eV": -0.067}}, {"height_ang": -4.34, "segregation_energy_eV": {"r2SCAN": -0.078}, "r2SCAN": {"without_the_guest": {"stacking": "hexagonal", "neighbours_ang": "3 Si at 2.357, 1 Si at 2.374"}, "neighbours_ang": "4 Si at 2.386", "move_off_the_site_ang": 0.01, "bader_charge_e": 0.1, "segregation_on_the_coarser_mesh_eV": -0.06}}, {"height_ang": -5.13, "segregation_energy_eV": {"r2SCAN": -0.056}, "r2SCAN": {"without_the_guest": {"stacking": "cubic", "neighbours_ang": "4 Si at 2.356"}, "neighbours_ang": "1 Si at 2.370, 3 Si at 2.388", "move_off_the_site_ang": 0.01, "bader_charge_e": 0.1, "segregation_on_the_coarser_mesh_eV": -0.038}}, {"height_ang": -13.76, "segregation_energy_eV": {"r2SCAN": 0.0}, "r2SCAN": {"without_the_guest": {"stacking": "cubic", "neighbours_ang": "4 Si at 2.355"}, "neighbours_ang": "1 Si at 2.375, 3 Si at 2.382", "move_off_the_site_ang": 0.01, "bader_charge_e": 0.1, "segregation_on_the_coarser_mesh_eV": -0.001}}, {"height_ang": 14.54, "role": "the reference", "stands_at_eV": 0.0, "r2SCAN": {"without_the_guest": {"stacking": "cubic", "neighbours_ang": "4 Si at 2.355"}, "neighbours_ang": "1 Si at 2.375, 3 Si at 2.381", "move_off_the_site_ang": 0.01, "bader_charge_e": 0.1}}], "relaxation_volume_at_the_reference_from_the_cell's_pressure_r2SCAN_ang3": 2.6, "clean_fault_r2SCAN": {"energy_mJ_per_m2": 42.3, "expansion_along_the_normal_ang": 0.036, "volume_for_each_site_ang3": 20.15}, "perfect_crystal_r2SCAN": {"space_group": "Fd-3m (227)", "unstrained_cell_to_which_the_indices_refer": {"a_ang": 5.44, "b_ang": 5.44, "c_ang": 5.44, "alpha": 90.0, "beta": 90.0, "gamma": 90.0}, "bulk_modulus_at_fixed_shape_and_sites_GPa": 98, "unstrained_gap_on_its_own_denser_mesh_eV": 0.78}, "structures_r2SCAN": {"about": "The atoms are those nearest the guest, in Å from it, with z along the fault's normal.", "cell_ang": [[11.54, -6.663, 0.0], [0.0, 13.325, 0.0], [0.0, 0.0, 31.444]], "at_a_height_of_-1.18_ang": ["Ga 0.000 0.000 0.000", "Si 0.000 -0.001 2.368", "Si -1.945 -1.123 -0.810", "Si 1.945 -1.123 -0.811", "Si 0.000 2.245 -0.811", "Si 1.916 1.105 3.153", "Si 1.915 3.341 -0.013", "Si 1.937 -3.329 -0.014", "Si -1.914 3.341 -0.013", "Si 3.852 -0.013 -0.012", "Si -1.937 -3.330 -0.013", "Si 0.001 -2.213 3.153", "Si -3.851 -0.013 -0.013", "Si -1.916 1.106 3.153", "Si 0.000 2.233 -3.168", "Si -1.935 -1.117 -3.167", "Si 1.935 -1.118 -3.167", "Si 0.000 -0.001 -3.945"], "at_the_reference": ["Ga 0.000 0.000 0.000", "Si -0.001 -0.001 2.375", "Si 1.942 1.121 -0.802", "Si 0.000 -2.242 -0.802", "Si -1.942 1.120 -0.803", "Si 1.915 -1.107 3.151", "Si -0.001 2.211 3.152", "Si 1.937 3.328 -0.013", "Si 3.851 0.013 -0.014", "Si 1.913 -3.342 -0.014", "Si -1.917 -1.107 3.152", "Si -1.914 -3.343 -0.014", "Si -3.852 0.013 -0.015", "Si -1.938 3.329 -0.014", "Si 1.938 1.118 -3.144", "Si 0.000 -2.238 -3.144", "Si -1.939 1.118 -3.144"]}, "notes_on_the_results": {"doubts": ["In HSE06 a structure had a closed gap at its one k-point."]}, "run_times": ["r²SCAN relaxation of the perfect crystal, in VASP (2 atoms): 40 s on 16 vCPUs (AMD EPYC).", "r²SCAN relaxation of a fault, with single points of it and of the perfect crystal, in VASP (20 atoms): 206 s on 32 vCPUs (AMD EPYC).", "a search of a guest's sites and forms on the learned potential PET-MAD (240 atoms): 115 s on 16 vCPUs (AMD EPYC).", "r²SCAN runs of the wide cell without a guest, in VASP, 2 runs (240 atoms): 2,460 to 6,379 s each on 32 vCPUs (AMD EPYC).", "r²SCAN relaxation and single point of a guest at one site, in VASP, 6 runs (240 atoms): 18,410 to 28,402 s each on 32 vCPUs (AMD EPYC).", "HSE06 single points on r²SCAN's structures, in VASP, 3 runs (240 atoms): 1,288 to 2,251 s each on 32 vCPUs (AMD EPYC).", "PBEsol search for the perfect crystal's volume, in VASP (2 atoms): 10 s on 16 vCPUs (Intel Xeon).", "PBEsol single points on r²SCAN's structures, in VASP, 3 runs (240 atoms): 6,747 to 7,307 s each on 32 vCPUs (AMD EPYC)."]}